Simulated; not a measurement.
{"material": "P6₃mc BeO(10-10) on I4/mmm Rb₂CaH₄(001)", "family": "junctions of semiconductors and insulators", "design": {"substrate": "Rb2CaH4", "film": "BeO", "fit": 1}, "method": "One abrupt interface between two stoichiometric slabs in vacuum, at 0 K, with the film strained to the substrate. Indices are on the axes of each space group's standard setting. Each crystal was relaxed beforehand in r²SCAN+rVV10 in VASP. The learned potential PET-MAD ranked its faces and endings, and with D3 chose the arrangement, and but for magnetic metals and some other magnets set the film's thinning and inner displacements and each slab's far face, which DFT holds as they are. r²SCAN+rVV10 in our DFT code (PAW, 480 eV, dipole correction) relaxed up to 6 Å on each side of the interface, and the same atoms of each slab alone, for up to three pairs of endings. The values are those of the pair with the highest work of separation less the cost of its two cuts, which is the potential's less what the bare slabs gain in DFT. Band edges are those of the unstrained bulk crystals in HSE06, plus any spin–orbit shift from r²SCAN in VASP, lined up by the atoms' potentials in each slab's middle, and followed to the interface along any field there.", "check_against_measurements": {"summary": "The valence offsets were compared with published measurements on 103 pairs, whatever face was measured, and the conduction offsets on 40, many of them derived from measured gaps. They were 0.91 and 0.93 eV off (root mean square). Half of the valence offsets were within 0.38 eV, but 19 missed by over 1 eV, and the worst by 3.9 eV. Sorted afterwards, those with a face that is said to be made neutral by a partly filled plane, or with a warning of a field, did no better than predicting no change, and those with a gap of over 6 eV were about 1.2 eV off. The work and the dipole are unchecked. About a fifth of the library was added after this comparison: most of its magnets, ordered alloys and semimetals, every crystal of over 24 atoms, and those with Pr, Nd or a noble gas.", "properties": {"valence offset": {"bar": "missed, with a mean error in a change of 0.92 eV, against a bar of 0.35 and 1.76 for predicting no change", "least_change_taken_as_resolved": "0.95 eV"}, "conduction offset": {"bar": "missed, with a mean error in a change of 0.70 eV, against a bar of 0.35 and 1.42 for predicting no change", "least_change_taken_as_resolved": "0.95 eV"}}}, "known_limit": "Our DFT code often warns that a k-mesh, which is shifted off Γ, lacks the crystal's symmetry. For 107 bulk crystals with that warning, the HSE06 gaps were within 0.1 eV of VASP's. Its effect on the slabs is untested.", "warnings": ["Nothing tests how far the two crystals would react in time, or whether this interface could be grown. Other faces, endings or oxygen contents can give very different values."], "substrate": {"formula": "Rb2CaH4", "space_group": "I4/mmm", "lattice_lengths_A": [4.459, 4.459, 14.713], "face": "(001)", "cells_in_the_ending": 1, "outer_planes_before_relaxing": "RbH, CaH₂ at 2.3 Å", "on_the_relaxed_bare_face": "each element's outermost atom lies at a depth of 0.0 Å for H, 0.1 Å for Rb and 2.3 Å for Ca", "hse06_gap_eV": 4.43, "r2scan_rvv10_gap_without_spin_orbit_coupling_eV": 3.72, "spin_orbit_coupling_included": true, "bare_ionisation_energy_eV": 4.67, "bare_electron_affinity_eV": 0.24}, "film": {"formula": "BeO", "space_group": "P6_3mc", "lattice_lengths_A": [2.689, 2.689, 4.366], "face": "(10-10)", "cells_in_the_ending": 1, "outer_planes_before_relaxing": "BeO, BeO at 0.8 Å, BeO at 2.3 Å", "on_the_relaxed_bare_face": "each element's outermost atom lies at a depth of 0.0 Å for O and 0.2 Å for Be", "note": "The lattice lengths are the unstrained crystal's, and the bare levels the strained film's.", "hse06_gap_eV": 9.59, "r2scan_rvv10_gap_without_spin_orbit_coupling_eV": 8.51, "spin_orbit_coupling_included": false, "bare_ionisation_energy_eV": 8.53, "bare_electron_affinity_eV": -1.07}, "fit": "5 cells of BeO(10-10) on 3 of Rb₂CaH₄(001), with [0001] along [010], in 59.6 Å² and 203 atoms; the film is strained by +2.1% and −0.5% in the plane and −0.1% along its normal", "values": {"valence_offset_eV": -1.15, "conduction_offset_eV": 4.02, "work_of_separation_J_per_m2": 0.69, "shortest_distance_across_A": 1.75, "interface_dipole_eV": 2.71, "alignment": "straddling (type I), with the lower conduction edge in Rb₂CaH₄ and the higher valence edge in Rb₂CaH₄"}, "standard_errors": {}, "definitions": {"valence_offset_eV": "The film's valence edge less the substrate's.", "conduction_offset_eV": "The film's conduction edge less the substrate's.", "work_of_separation_J_per_m2": "The energy to part the interface into two relaxed slabs, with the film still strained.", "shortest_distance_across_A": "The shortest distance between an atom of the substrate and one of the film.", "interface_dipole_eV": "How far joining raises the film's levels against the substrate's, from where a common vacuum level puts them."}, "search": ["the learned potential PET-MAD, with D3's dispersion, relaxed 32 placings, and has a work of separation of 0.79 J/m² for this one", "Rb₂CaH₄ ends, before relaxing and in one cell of its face, in RbH, CaH₂ at 2.3 Å", "BeO ends, before relaxing and in one cell of its face, in BeO, BeO at 0.8 Å, BeO at 2.3 Å"], "other_endings": [], "bonding": "shortest distance across 1.75 Å (Be–H, the film's atom first); contacts within 1.17 times their covalent radii and 0.7 Å of both atoms' shortest: O–Rb 8.4 per nm² at 2.55–3.16 Å, Be–Rb 5.0 per nm² at 3.00–3.18 Å", "structure": {"cell_A": [[4.459, 0.0, 0.0], [0.0, 13.377, 0.0], [0.0, 0.0, 50.4]], "symbols": "H Rb Ca H H Rb H H Rb Ca H H Rb H H Rb Ca H H Rb H H Rb Ca H H Rb H H Rb Ca H H Rb H H Rb Ca H H Rb H H Rb Ca H H Rb H H Rb Ca H H Rb H H Rb Ca H H Rb H Be O Be O Be O Be O Be O Be O Be O Be O Be O Be O Be O Be O Be O Be O Be O Be O Be O Be O Be O Be O Be O Be O Be O Be O Be O Be O Be O Be O Be O Be O Be O Be O Be O Be O Be O Be O Be O Be O Be O Be O Be O Be O Be O Be O Be O Be O Be O Be O Be O Be O Be O Be O Be O Be O Be O Be O Be O Be O Be O Be O Be O Be O Be O Be O Be O Be O Be O Be O Be O Be O", "substrate_atoms": 63, "positions_from_the_learned_potential_A": [[0.0, 13.37, 7.25], [2.23, 2.22, 7.34], [4.46, 4.46, 9.54], [2.23, 4.46, 9.56], [0.0, 2.23, 9.56], [2.23, 2.23, 11.71], [4.46, 4.46, 11.84], [2.23, 2.23, 14.59], [0.0, 0.0, 14.71], [2.23, 2.23, 16.89], [4.46, 2.23, 16.89], [2.23, 4.46, 16.89], [4.46, 4.46, 19.07], [2.23, 2.23, 19.19], [0.0, 0.0, 21.94], [2.23, 2.23, 22.07], [4.44, 0.03, 24.28], [2.21, 13.37, 24.19], [4.41, 2.23, 24.15], [2.16, 2.33, 26.18], [0.13, 4.61, 26.4], [0.0, 4.45, 7.25], [2.23, 6.68, 7.34], [4.46, 8.92, 9.54], [2.23, 8.92, 9.56], [0.0, 6.69, 9.56], [2.23, 6.69, 11.71], [4.46, 8.92, 11.84], [2.23, 6.69, 14.59], [0.0, 4.46, 14.71], [2.23, 6.69, 16.89], [4.46, 6.69, 16.89], [2.23, 8.92, 16.89], [4.46, 8.92, 19.07], [2.23, 6.69, 19.19], [0.0, 4.46, 21.94], [2.23, 6.69, 22.07], [0.0, 4.49, 24.19], [2.23, 4.43, 24.03], [4.45, 6.71, 24.04], [2.28, 6.62, 26.22], [0.19, 8.48, 26.8], [0.0, 8.91, 7.25], [2.23, 11.14, 7.34], [4.46, 0.0, 9.54], [2.23, 0.0, 9.56], [0.0, 11.15, 9.56], [2.23, 11.15, 11.71], [4.46, 13.38, 11.84], [2.23, 11.15, 14.59], [0.0, 8.92, 14.71], [2.23, 11.15, 16.89], [4.46, 11.15, 16.89], [2.23, 13.38, 16.89], [4.46, 13.38, 19.07], [2.23, 11.15, 19.19], [0.0, 8.92, 21.94], [2.23, 11.15, 22.07], [0.0, 8.88, 24.32], [2.23, 9.0, 24.23], [4.38, 11.15, 24.28], [2.09, 11.25, 26.23], [0.2, 0.1, 26.78], [2.07, 6.84, 42.94], [0.57, 6.84, 43.15], [0.0, 5.51, 42.53], [2.77, 5.51, 42.47], [2.2, 5.51, 40.84], [0.54, 5.51, 40.87], [4.46, 6.84, 40.13], [2.77, 6.84, 40.12], [2.21, 6.84, 38.57], [0.54, 6.84, 38.57], [4.44, 5.51, 37.79], [2.77, 5.5, 37.79], [2.21, 5.51, 36.24], [0.54, 5.51, 36.25], [4.44, 6.85, 35.47], [2.77, 6.84, 35.46], [2.21, 6.84, 33.92], [0.54, 6.84, 33.92], [4.44, 5.51, 33.14], [2.77, 5.5, 33.14], [2.22, 5.51, 31.6], [0.54, 5.52, 31.58], [4.43, 4.18, 30.89], [2.77, 4.17, 30.85], [2.23, 6.86, 29.24], [0.53, 6.85, 29.16], [4.32, 5.48, 28.71], [2.8, 5.5, 28.58], [2.07, 9.52, 42.94], [0.57, 9.52, 43.15], [0.0, 8.18, 42.53], [2.77, 8.18, 42.47], [2.2, 8.18, 40.84], [0.54, 8.18, 40.87], [4.46, 9.52, 40.13], [2.77, 9.52, 40.12], [2.21, 9.52, 38.57], [0.54, 9.52, 38.57], [4.44, 8.18, 37.79], [2.77, 8.18, 37.79], [2.21, 8.18, 36.24], [0.54, 8.18, 36.25], [4.44, 9.52, 35.47], [2.77, 9.52, 35.46], [2.21, 9.52, 33.92], [0.54, 9.52, 33.92], [4.44, 8.18, 33.14], [2.77, 8.18, 33.14], [2.22, 8.18, 31.6], [0.54, 8.18, 31.58], [4.43, 6.86, 30.81], [2.77, 6.85, 30.83], [2.23, 9.49, 29.24], [0.55, 9.52, 29.24], [4.34, 8.23, 28.45], [2.78, 8.18, 28.54], [2.07, 12.19, 42.94], [0.57, 12.2, 43.15], [0.0, 10.86, 42.53], [2.77, 10.86, 42.47], [2.2, 10.86, 40.84], [0.54, 10.86, 40.87], [4.46, 12.19, 40.13], [2.77, 12.19, 40.12], [2.21, 12.2, 38.57], [0.54, 12.19, 38.57], [4.44, 10.86, 37.79], [2.77, 10.85, 37.79], [2.21, 10.86, 36.24], [0.54, 10.86, 36.25], [4.44, 12.2, 35.47], [2.77, 12.19, 35.46], [2.21, 12.2, 33.92], [0.54, 12.19, 33.92], [4.44, 10.86, 33.14], [2.77, 10.85, 33.14], [2.22, 10.85, 31.59], [0.53, 10.86, 31.58], [4.43, 9.49, 30.85], [2.77, 9.51, 30.84], [2.23, 12.22, 29.25], [0.54, 12.2, 29.22], [4.3, 10.85, 28.89], [2.82, 10.86, 28.62], [2.07, 1.49, 42.94], [0.57, 1.49, 43.15], [0.0, 0.16, 42.53], [2.77, 0.16, 42.47], [2.2, 0.16, 40.84], [0.54, 0.16, 40.87], [4.46, 1.49, 40.13], [2.77, 1.49, 40.12], [2.21, 1.49, 38.57], [0.54, 1.49, 38.57], [4.44, 0.16, 37.79], [2.77, 0.15, 37.79], [2.21, 0.16, 36.24], [0.54, 0.16, 36.25], [4.44, 1.5, 35.47], [2.77, 1.49, 35.46], [2.21, 1.49, 33.92], [0.54, 1.49, 33.92], [4.44, 0.16, 33.14], [2.77, 0.15, 33.14], [2.22, 0.15, 31.6], [0.54, 0.16, 31.59], [4.43, 12.22, 30.85], [2.77, 12.2, 30.84], [2.23, 1.47, 29.25], [0.54, 1.49, 29.2], [4.34, 0.15, 28.45], [2.77, 0.16, 28.53], [2.07, 4.17, 42.94], [0.57, 4.17, 43.15], [0.0, 2.83, 42.53], [2.77, 2.83, 42.47], [2.2, 2.83, 40.84], [0.54, 2.83, 40.87], [4.46, 4.17, 40.13], [2.77, 4.17, 40.12], [2.21, 4.17, 38.57], [0.54, 4.17, 38.57], [4.44, 2.83, 37.79], [2.77, 2.83, 37.79], [2.21, 2.83, 36.24], [0.54, 2.83, 36.25], [4.44, 4.17, 35.47], [2.77, 4.17, 35.46], [2.21, 4.17, 33.92], [0.54, 4.17, 33.92], [4.44, 2.83, 33.14], [2.77, 2.83, 33.14], [2.22, 2.83, 31.6], [0.54, 2.82, 31.59], [4.43, 1.47, 30.84], [2.77, 1.48, 30.84], [2.23, 4.18, 29.25], [0.55, 4.17, 29.28], [4.3, 2.84, 28.86], [2.81, 2.83, 28.62]], "relaxed_positions_A": [[0.0, 13.37, 7.25], [2.23, 2.22, 7.34], [4.46, 4.46, 9.54], [2.23, 4.46, 9.56], [0.0, 2.23, 9.56], [2.23, 2.23, 11.71], [4.46, 4.46, 11.84], [2.23, 2.23, 14.59], [0.0, 0.0, 14.71], [2.23, 2.23, 16.89], [4.46, 2.23, 16.89], [2.23, 4.46, 16.89], [4.46, 4.46, 19.07], [2.23, 2.23, 19.19], [0.0, 0.0, 21.94], [2.23, 2.23, 22.07], [4.44, 0.02, 24.23], [2.21, 13.39, 24.16], [4.41, 2.25, 24.24], [2.15, 2.18, 26.18], [0.17, 4.89, 26.65], [0.0, 4.45, 7.25], [2.23, 6.68, 7.34], [4.46, 8.92, 9.54], [2.23, 8.92, 9.56], [0.0, 6.69, 9.56], [2.23, 6.69, 11.71], [4.46, 8.92, 11.84], [2.23, 6.69, 14.59], [0.0, 4.46, 14.71], [2.23, 6.69, 16.89], [4.46, 6.69, 16.89], [2.23, 8.92, 16.89], [4.46, 8.92, 19.07], [2.23, 6.69, 19.19], [0.0, 4.46, 21.94], [2.23, 6.69, 22.07], [0.01, 4.51, 24.26], [2.24, 4.42, 24.16], [4.45, 6.71, 24.06], [2.28, 6.72, 26.21], [0.18, 8.56, 26.72], [0.0, 8.91, 7.25], [2.23, 11.14, 7.34], [4.46, 0.0, 9.54], [2.23, 0.0, 9.56], [0.0, 11.15, 9.56], [2.23, 11.15, 11.71], [4.46, 13.38, 11.84], [2.23, 11.15, 14.59], [0.0, 8.92, 14.71], [2.23, 11.15, 16.89], [4.46, 11.15, 16.89], [2.23, 13.38, 16.89], [4.46, 13.38, 19.07], [2.23, 11.15, 19.19], [0.0, 8.92, 21.94], [2.23, 11.15, 22.07], [0.0, 8.89, 24.28], [2.23, 9.0, 24.2], [4.38, 11.16, 24.28], [2.08, 11.26, 26.18], [0.17, 0.08, 26.71], [2.06, 6.82, 42.91], [0.57, 6.82, 43.13], [0.0, 5.48, 42.51], [2.77, 5.48, 42.45], [2.2, 5.48, 40.82], [0.54, 5.48, 40.85], [4.45, 6.82, 40.1], [2.77, 6.82, 40.1], [2.21, 6.82, 38.54], [0.54, 6.82, 38.55], [4.44, 5.48, 37.77], [2.77, 5.48, 37.77], [2.21, 5.48, 36.22], [0.54, 5.48, 36.22], [4.44, 6.82, 35.45], [2.77, 6.82, 35.44], [2.21, 6.82, 33.89], [0.54, 6.82, 33.9], [4.44, 5.48, 33.12], [2.77, 5.48, 33.12], [2.22, 5.49, 31.56], [0.54, 5.49, 31.56], [4.43, 4.17, 30.84], [2.77, 4.14, 30.83], [2.23, 6.82, 29.2], [0.54, 6.81, 29.11], [4.34, 5.43, 28.51], [2.79, 5.47, 28.54], [2.06, 9.49, 42.91], [0.57, 9.49, 43.13], [0.0, 8.16, 42.51], [2.77, 8.16, 42.45], [2.2, 8.16, 40.82], [0.54, 8.16, 40.85], [4.45, 9.49, 40.1], [2.77, 9.49, 40.1], [2.21, 9.49, 38.54], [0.54, 9.49, 38.55], [4.44, 8.16, 37.77], [2.77, 8.15, 37.77], [2.21, 8.16, 36.22], [0.54, 8.16, 36.22], [4.44, 9.5, 35.45], [2.77, 9.49, 35.44], [2.21, 9.49, 33.89], [0.54, 9.49, 33.9], [4.44, 8.16, 33.12], [2.77, 8.15, 33.12], [2.22, 8.15, 31.56], [0.54, 8.14, 31.56], [4.43, 6.82, 30.75], [2.77, 6.82, 30.81], [2.23, 9.46, 29.21], [0.55, 9.49, 29.23], [4.34, 8.2, 28.44], [2.79, 8.15, 28.53], [2.06, 12.17, 42.91], [0.57, 12.17, 43.13], [0.0, 10.83, 42.51], [2.77, 10.83, 42.45], [2.2, 10.83, 40.82], [0.54, 10.83, 40.85], [4.45, 12.17, 40.1], [2.77, 12.17, 40.1], [2.21, 12.17, 38.54], [0.54, 12.17, 38.55], [4.44, 10.83, 37.77], [2.77, 10.83, 37.77], [2.21, 10.83, 36.22], [0.54, 10.83, 36.22], [4.44, 12.17, 35.45], [2.77, 12.17, 35.44], [2.21, 12.17, 33.89], [0.54, 12.17, 33.9], [4.44, 10.83, 33.12], [2.77, 10.83, 33.12], [2.22, 10.82, 31.56], [0.53, 10.83, 31.56], [4.43, 9.46, 30.83], [2.77, 9.49, 30.82], [2.23, 12.2, 29.22], [0.54, 12.18, 29.19], [4.31, 10.82, 28.84], [2.82, 10.83, 28.59], [2.06, 1.47, 42.91], [0.57, 1.47, 43.13], [0.0, 0.13, 42.51], [2.77, 0.13, 42.45], [2.2, 0.13, 40.82], [0.54, 0.13, 40.85], [4.45, 1.47, 40.1], [2.77, 1.47, 40.1], [2.21, 1.47, 38.54], [0.54, 1.47, 38.55], [4.44, 0.13, 37.77], [2.77, 0.13, 37.77], [2.21, 0.13, 36.22], [0.54, 0.13, 36.22], [4.44, 1.47, 35.45], [2.77, 1.46, 35.44], [2.21, 1.47, 33.89], [0.54, 1.47, 33.9], [4.44, 0.13, 33.12], [2.77, 0.13, 33.12], [2.22, 0.13, 31.57], [0.54, 0.13, 31.57], [4.43, 12.19, 30.82], [2.77, 12.18, 30.82], [2.23, 1.44, 29.22], [0.54, 1.46, 29.18], [4.33, 0.12, 28.43], [2.77, 0.13, 28.51], [2.06, 4.14, 42.91], [0.57, 4.14, 43.13], [0.0, 2.81, 42.51], [2.77, 2.8, 42.45], [2.2, 2.81, 40.82], [0.54, 2.8, 40.85], [4.45, 4.14, 40.1], [2.77, 4.14, 40.1], [2.21, 4.14, 38.54], [0.54, 4.14, 38.55], [4.44, 2.81, 37.77], [2.77, 2.8, 37.77], [2.21, 2.81, 36.22], [0.54, 2.8, 36.22], [4.44, 4.14, 35.45], [2.77, 4.14, 35.44], [2.21, 4.14, 33.89], [0.54, 4.14, 33.9], [4.44, 2.81, 33.12], [2.77, 2.8, 33.12], [2.22, 2.81, 31.57], [0.53, 2.8, 31.56], [4.43, 1.45, 30.82], [2.77, 1.46, 30.82], [2.23, 4.16, 29.22], [0.55, 4.14, 29.25], [4.31, 2.81, 28.83], [2.82, 2.8, 28.59]], "largest_force_eV_per_A": 0.069}, "run_times": ["structure search with the learned potential PET-MAD and D3 (203 atoms): 547 s on 16 vCPUs (AMD EPYC).", "r²SCAN+rVV10 potentials and edges of a bulk crystal in our DFT code, 2 runs (4 to 7 atoms): 3 to 9 s each on 16 vCPUs (AMD EPYC).", "HSE06 band edges of a bulk crystal in our DFT code, 2 runs (4 to 7 atoms): 4 to 9 s each on 16 vCPUs (AMD EPYC, Intel Xeon).", "r²SCAN+rVV10 relaxation of a slab in our DFT code, 3 runs (63 to 203 atoms): 36 to 393 s each on 16 vCPUs (AMD EPYC).", "r²SCAN+rVV10 single point of a slab in our DFT code, 3 runs (63 to 203 atoms): 23 to 368 s each on 16 vCPUs (AMD EPYC, Intel Xeon)."]}